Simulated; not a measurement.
{"formula": "TlLu(CO3)2", "space_group": "C2/c", "property": "orbital make-up of the electronic states", "method": {"name": "r²SCAN, with Löwdin's projections of the states", "program": "our DFT code", "known_error": "In our tests on 61 crystals, our DFT code and VASP agreed within 0.05 eV on a centre and 1 point on a share nine times in ten, but another choice of orbitals often changes a share by 10 to 60% of itself, and typically moves a centre by 0.1 eV, or by 0.3 for an early metal's d and 0.7 for a metal's p."}, "notes": ["Our DFT code projects the states on free atoms' orbitals, made orthogonal by Löwdin's method, and our own script averages over energy, so counts and shares are approximate.", "A shell's centre is the mean energy of the middle 80% of its filled states, over all its element's atoms, and its marks are the means around their 10% and 90% points. Its count includes its share of the bonds, so a formally empty shell has one too.", "What a shell has below the lowest energy that is counted, as in the 2s bands of N, O and F, is left out, so its count can be short.", "Energies are from the valence-band top, and states are counted down to −12 eV, or −17 for Tl 6s. A shell may have gaps between its marks, so its centre is a mean and needn't be a level. Weight in a distant band can pull a mark far out, and the centre too.", "The shares of the highest filled and the lowest empty state are means over any states that are degenerate with them. Those within 0.3 eV can differ, since a flatter band nearby can outweigh that state.", "The rest of the states lies in shells that aren't named, such as most elements' outer s, or in no orbital, as between the atoms. Most metals' empty p shells aren't projected on, so their neighbours' counts and shares take in part of that weight.", "The d shell of Lu is wide enough to take in part of the neighbours' states, so its weight in the filled states can be too high.", "r²SCAN puts Lu's filled 4f levels too high, so their centre is too shallow, and their share of the highest filled states can be too high.", "These states are calculated without spin–orbit coupling, which would split Lu 4f and Tl 6p.", "The remaining notes are on the crystal's structure and ground state.", "The gap in r²SCAN is typically 20 to 30% too narrow, by our tests.", "With spin–orbit coupling a gap in r²SCAN is usually too narrow, so it needn't be nearer the real one than the gap without."], "structure": {"cell": {"a": 8.698, "b": 9.857, "c": 6.881, "beta": 108.09}, "sites": [["Tl", "4e", 0, 0.1018, 0.25], ["Lu", "4e", 0, 0.6622, 0.25], ["C", "8f", 0.2081, 0.3874, 0.2247], ["O", "8f", 0.094, 0.3302, 0.0827], ["O", "8f", 0.1594, 0.1769, 0.6918], ["O", "8f", 0.1907, 0.4925, 0.7845]], "relaxed_in": "r²SCAN", "starting_structure": "a guess, made by putting other elements into another crystal's structure, and relaxing or resizing it with learned potentials"}, "values": {"filled_shells": {"Tl 6s": {"electrons_per_atom": 1.9, "centre_eV": -2.27, "lower_mark_eV": -4.7, "upper_mark_eV": -0.3}, "Tl 6p": {"electrons_per_atom": 0.5, "centre_eV": -3.28, "lower_mark_eV": -7.4, "upper_mark_eV": -1.1}, "Lu 5d": {"electrons_per_atom": 1.2, "centre_eV": -4.36, "lower_mark_eV": -8.2, "upper_mark_eV": -1.1}, "Lu 4f": {"electrons_per_atom": 14.0, "centre_eV": -2.16, "lower_mark_eV": -2.5, "upper_mark_eV": -1.7}, "C 2p": {"electrons_per_atom": 1.4, "centre_eV": -6.09, "lower_mark_eV": -6.8, "upper_mark_eV": -5.2}, "O 2p": {"electrons_per_atom": 4.7, "centre_eV": -3.21, "lower_mark_eV": -7.3, "upper_mark_eV": -0.5}}, "shares_within_0.3_eV_of_the_valence_band_top_percent": {"O 2p": 85, "Tl 6s": 9, "Lu 4f": 3, "Lu 5d": 1, "Tl 6p": 1, "the rest": 1}, "shares_within_0.3_eV_of_the_conduction_band_bottom_percent": {"Tl 6p": 69, "C 2p": 8, "O 2p": 8, "Lu 5d": 6, "the rest": 8}, "shares_of_the_highest_filled_state_percent": {"O 2p": 84, "Tl 6s": 10, "Lu 4f": 4, "Lu 5d": 1, "the rest": 1}, "shares_of_the_lowest_empty_state_percent": {"Tl 6p": 62, "C 2p": 13, "Lu 5d": 12, "O 2p": 6, "the rest": 7}}, "ground_state": {"method": "r²SCAN", "program": "our DFT code", "energy_above_hull_meV_per_atom": 0, "magnetic_order": "none"}, "run_times": {"this_property": ["Our DFT code, r²SCAN single point with density of states (20 atoms, 4×4×4 k-mesh, 9×9×9 k-mesh for the density of states): 69 s on 16 vCPUs (Intel Xeon)."]}}